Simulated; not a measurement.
{"material": "Cmcm Zr₃AlN(021) on Fm-3m NdN(100)", "family": "metals on semiconductors and insulators", "design": {"substrate": "NdN", "film": "Zr3AlN", "fit": 1}, "method": "One abrupt interface between two stoichiometric slabs in vacuum, at 0 K, with the film strained to the substrate. Indices are on the axes of each space group's standard setting. Each crystal was relaxed beforehand in r²SCAN+rVV10 in VASP. The learned potential PET-MAD ranked its faces and endings, and with D3 chose the arrangement, and but for magnetic metals and some other magnets set the film's thinning and inner displacements and each slab's far face, which DFT holds as they are. r²SCAN+rVV10 in our DFT code (PAW, 480 eV, dipole correction) relaxed up to 6 Å on each side of the interface, and the same atoms of each slab alone, for up to three pairs of endings. The values are those of the pair with the highest work of separation less the cost of its two cuts, which is the potential's less what the bare slabs gain in DFT. Band edges are those of the unstrained bulk crystals in HSE06, plus any spin–orbit shift from r²SCAN in VASP, lined up by the atoms' potentials in each slab's middle, and followed to the interface along any field there.", "check_against_measurements": {"summary": "The barriers were compared with published measurements on 249 pairs, whatever face was measured and with a pair's two barriers related by its measured gap, and were 0.45 eV off for electrons and 0.53 for holes (root mean square), with the largest misses on wide gaps. Their differences between two substrates under one metal beat predicting none, though for electrons only narrowly without the gaps of over 5 eV, but those between two metals on one substrate didn't: they were 0.44 eV off against 0.38, though 70% of those measured at 0.2 eV or more had the right sign. The works were compared with those of 62 pairs, mostly from liquid drops on ceramics or glass and then raised by 28% (the median by which the solid metals' calculated surface energies exceed their liquids' measured surface tensions), and were 0.76 J/m² too high on average, most of all on nitrides, SiC and diamond, and their differences were worse than predicting none (1.04 against 0.54 J/m²). The dipole is unchecked. Where two metals' barriers were calculated to differ by 0.65 eV or more, the measured difference was typically a third of that, so a ranking of metals is the calculation's, and may not hold in real contacts. The 25 electron barriers that were calculated at 0.6 eV or less, with 1.5 eV or more for holes, were 0.5 eV too low on average. About a fifth of the library was added after this comparison: most of its magnets, ordered alloys and semimetals, every crystal of over 24 atoms, and those with Pr, Nd or a noble gas. Eleven electron barriers with those metals, seven of them Cr's, were then 0.77 eV off, or 0.43 without Cr on BN, which was 2.2 eV too low. Three more were stopped unfinished.", "properties": {"electron barrier": {"bar": "missed, with an error in a change of substrate of 0.63 eV, against a bar of 0.40 and 1.31 for predicting no change", "least_change_taken_as_resolved": "0.65 eV"}, "hole barrier": {"bar": "missed, with an error in a change of substrate of 0.80 eV, against a bar of 0.40 and 1.71 for predicting no change", "least_change_taken_as_resolved": "0.8 eV"}}, "failed": {"a barrier's change between two metals on one substrate": "an error of 0.44 eV, against a bar of 0.40 and 0.38 for predicting no change", "work of separation": "an error in a change of 1.04 J/m², against a bar of 0.45 and 0.54 for predicting no change"}}, "known_limit": "Against measurements of liquid metals on crystals with a gap, this method's works of separation did worse than predicting no change. They are those of ideal, clean faces, and can be many times the measured ones, above all on diamond, SiC and nitrides.", "warnings": ["The 4f electrons of Nd are held in the core, as for a trivalent atom, by pslibrary's PAW files with an added f projector that was set by agreement with VASP.", "In real NdN, 4f levels can lie inside this gap, which may then be narrower, and neither code has them.", "Nothing tests how far the two crystals would react in time, or whether this interface could be grown. Other faces, endings or oxygen contents can give very different values."], "caution": "Some of these results are doubtful; see the notes after them.", "substrate": {"formula": "NdN", "space_group": "Fm-3m", "lattice_lengths_A": [5.144, 5.144, 5.144], "face": "(100)", "cells_in_the_ending": 1, "outer_planes_before_relaxing": "NdN, NdN at 2.6 Å", "on_the_relaxed_bare_face": "each element's outermost atom lies at a depth of 0.0 Å for Nd and 0.1 Å for N", "hse06_gap_eV": 0.5, "r2scan_rvv10_gap_without_spin_orbit_coupling_eV": 0.09, "spin_orbit_coupling_included": true, "bare_ionisation_energy_eV": 3.58, "bare_electron_affinity_eV": 3.09}, "film": {"formula": "Zr3AlN", "space_group": "Cmcm", "lattice_lengths_A": [3.361, 11.527, 8.983], "face": "(021)", "cells_in_the_ending": 1, "outer_planes_before_relaxing": "Zr, Zr₂Al at 0.6 Å, N at 1.6 Å, Zr₂Al at 2.7 Å", "on_the_relaxed_bare_face": "each element's outermost atom lies at a depth of 0.0 Å for Zr, 0.2 Å for Al and 1.6 Å for N", "note": "The lattice lengths are the unstrained crystal's, and the bare levels the strained film's.", "bare_work_function_eV": 4.01}, "fit": "3 cells of Zr₃AlN(021) on 8 of NdN(100), with [100] along [010], in 105.9 Å² and 234 atoms; the film is strained by +2.0% and −3.6% in the plane and +0.3% along its normal", "values": {"electron_barrier_eV": -0.52, "hole_barrier_eV": 1.01, "work_of_separation_J_per_m2": 2.02, "shortest_distance_across_A": 1.95, "interface_dipole_eV": 1.44}, "standard_errors": {"electron_barrier_eV": 0.52, "hole_barrier_eV": 0.52, "interface_dipole_eV": 0.52}, "definitions": {"electron_barrier_eV": "The substrate's conduction edge less the Fermi level.", "hole_barrier_eV": "The Fermi level less the substrate's valence edge.", "work_of_separation_J_per_m2": "The energy to part the interface into two relaxed slabs, with the film still strained.", "shortest_distance_across_A": "The shortest distance between an atom of the substrate and one of the film.", "interface_dipole_eV": "How far joining raises the film's levels against the substrate's, from where a common vacuum level puts them.", "standard_errors": "Rough allowances for tied endings, a field in a slab, charge in r²SCAN's bands or a semimetal's gap on the k-mesh. They aren't statistical, and leave out the method's own error."}, "search": ["the learned potential PET-MAD, with D3's dispersion, relaxed 30 placings of 3 pairs of endings, and has a work of separation of 2.04 J/m² for this one", "NdN ends, before relaxing and in one cell of its face, in NdN, NdN at 2.6 Å", "Zr₃AlN ends, before relaxing and in one cell of its face, in Zr, Zr₂Al at 0.6 Å, N at 1.6 Å, Zr₂Al at 2.7 Å", "the potential has no spin, and was given La in place of Nd"], "other_endings": ["in the same DFT with Zr₃AlN ending in N, Zr₂Al at 1.1 Å, Zr at 1.6 Å, N at 2.4 Å, which ranks 0.51 J/m² behind: electron barrier −0.47 eV, hole barrier 0.96 eV, dipole +1.58 eV and work of separation 1.56 J/m², with a bare work function of 4.20 eV for Zr₃AlN and Al–N nearest across (its joined cell's furthest atom, of Al, moved 1.73 Å; less sure, for charge in r²SCAN's own bands, a negative barrier and a rearranged joined cell)", "in the same DFT with Zr₃AlN ending in N, Zr at 0.8 Å, Zr₂Al at 1.3 Å, N at 2.4 Å, which ranks 0.67 J/m² behind: electron barrier −0.42 eV, hole barrier 0.91 eV, dipole +1.73 eV and work of separation 1.35 J/m², with a bare work function of 4.40 eV for Zr₃AlN and Zr–N nearest across (its joined cell's furthest atom, of N, moved 1.73 Å; less sure, for charge in r²SCAN's own bands, a negative barrier and a rearranged joined cell)"], "bonding": "shortest distance across 1.95 Å (Al–N, the film's atom first); contacts within 1.17 times their covalent radii and 0.7 Å of both atoms' shortest: Al–N 1.9 per nm² at 1.95 Å, Zr–N 6.6 per nm² at 2.14–2.63 Å, Zr–Nd 2.8 per nm² at 2.88–3.34 Å, Al–Nd 0.9 per nm² at 3.00 Å", "structure": {"cell_A": [[-7.275, 7.275, 0.0], [-3.638, -10.913, 0.0], [0.0, 0.0, 50.4]], "symbols": "Nd N Nd N Nd N Nd N Nd N Nd N Nd N Nd N Nd N Nd N Nd N Nd N Nd N Nd N Nd N Nd N Nd N Nd N Nd N Nd N Nd N Nd N Nd N Nd N Nd N Nd N Nd N Nd N Nd N Nd N Nd N Nd N Nd N Nd N Nd N Nd N Nd N Nd N Nd N Nd N Nd N Nd N Nd N Nd N Nd N Nd N Nd N Nd N Nd N Nd N Nd N Nd N Nd N Nd N Nd N Nd N Nd N Nd N Nd N Nd N Nd N Nd N Nd N Nd N Nd N Nd N Nd N Nd N Nd N Nd N Nd N Nd N N Zr Al Zr Zr N Zr Zr Al Zr N Zr Al Zr Zr N Zr Zr Al Zr N Zr Al Zr Zr N Zr Zr Al Zr N Zr Al Zr Zr N Zr Zr Al Zr N Zr Al Zr Zr N Zr Zr Al Zr N Zr Al Zr Zr N Zr Zr Al Zr N Zr Al Zr Zr N Zr Zr Al Zr N Zr Al Zr Zr N Zr Zr Al Zr N Zr Al Zr Zr N Zr Zr Al Zr", "substrate_atoms": 144, "positions_from_the_learned_potential_A": [[-7.27, -3.64, 6.88], [-5.46, -1.82, 6.99], [-5.46, -1.82, 9.47], [-7.28, -3.64, 9.37], [-7.28, -3.64, 12.13], [-5.46, -1.82, 12.13], [-5.46, -1.82, 14.7], [-7.28, -3.64, 14.7], [-7.28, -3.64, 17.28], [-5.46, -1.82, 17.28], [-5.46, -1.82, 19.85], [-7.28, -3.64, 19.85], [-7.28, -3.64, 22.42], [-5.46, -1.82, 22.42], [-5.46, -1.82, 24.98], [-7.31, -3.68, 25.22], [-7.17, -3.55, 27.64], [-5.5, -1.87, 27.4], [-7.27, 0.0, 6.88], [-5.46, 1.81, 6.99], [-5.46, 1.82, 9.47], [-7.28, 0.0, 9.37], [-7.28, 0.0, 12.13], [-5.46, 1.82, 12.13], [-5.46, 1.82, 14.7], [-7.28, 0.0, 14.7], [-7.28, 0.0, 17.28], [-5.46, 1.82, 17.28], [-5.46, 1.82, 19.85], [-7.28, 0.0, 19.85], [-7.28, 0.0, 22.42], [-5.46, 1.82, 22.42], [-5.48, 1.84, 25.08], [-7.32, 0.02, 25.14], [-7.27, -0.02, 27.64], [-5.47, 1.82, 27.74], [-7.27, 3.64, 6.88], [-5.46, 5.45, 6.99], [-9.09, -5.46, 9.47], [-7.28, 3.64, 9.37], [-7.28, 3.64, 12.13], [-9.09, -5.46, 12.13], [-9.09, -5.46, 14.7], [-7.28, 3.64, 14.7], [-7.28, 3.64, 17.28], [-9.09, -5.46, 17.28], [-9.09, -5.46, 19.85], [-7.28, 3.64, 19.85], [-7.28, 3.64, 22.42], [-9.09, -5.46, 22.42], [-5.47, 5.44, 24.92], [-7.24, 3.67, 25.32], [-7.24, 3.67, 27.95], [-9.0, -5.38, 29.26], [-3.64, -7.27, 6.88], [-1.82, -5.46, 6.99], [-9.09, 1.82, 9.47], [-3.64, -7.27, 9.37], [-3.64, -7.28, 12.13], [-9.09, 1.82, 12.13], [-1.82, -5.46, 14.7], [-3.64, -7.28, 14.7], [-3.64, -7.28, 17.28], [-9.09, 1.82, 17.28], [-1.82, -5.46, 19.85], [-3.64, -7.28, 19.85], [-3.64, -7.28, 22.42], [-1.82, -5.46, 22.42], [-9.06, 1.85, 25.0], [-3.62, -7.26, 25.1], [-3.62, -7.26, 27.54], [-8.98, 1.92, 28.21], [-3.64, -3.64, 6.88], [-1.82, -1.82, 6.99], [-1.82, -1.82, 9.47], [-3.64, -3.64, 9.37], [-3.64, -3.64, 12.13], [-1.82, -1.82, 12.13], [-1.82, -1.82, 14.7], [-3.64, -3.64, 14.7], [-3.64, -3.64, 17.28], [-1.82, -1.82, 17.28], [-1.82, -1.82, 19.85], [-3.64, -3.64, 19.85], [-3.64, -3.64, 22.42], [-1.82, -1.82, 22.42], [-1.79, -1.84, 25.08], [-3.61, -3.69, 25.14], [-3.65, -3.64, 27.64], [-1.81, -1.84, 27.74], [-3.64, 0.0, 6.88], [-1.82, 1.81, 6.99], [-5.46, -9.09, 9.47], [-3.64, 0.0, 9.37], [-3.64, 0.0, 12.13], [-5.46, -9.09, 12.13], [-5.46, -9.09, 14.7], [-3.64, 0.0, 14.7], [-3.64, 0.0, 17.28], [-5.46, -9.09, 17.28], [-5.46, -9.09, 19.85], [-3.64, 0.0, 19.85], [-3.64, 0.0, 22.42], [-5.46, -9.09, 22.42], [-1.84, 1.8, 25.03], [-3.62, 0.02, 25.1], [-3.73, -0.1, 27.58], [-1.85, 1.77, 27.99], [-7.27, -7.27, 6.88], [-5.46, -5.46, 6.99], [-5.46, -5.46, 9.47], [-7.28, -7.27, 9.37], [-7.28, -7.28, 12.13], [-5.46, -5.46, 12.13], [-5.46, -5.46, 14.7], [-7.28, -7.28, 14.7], [-7.28, -7.28, 17.28], [-5.46, -5.46, 17.28], [-5.46, -5.46, 19.85], [-7.28, -7.28, 19.85], [-7.28, -7.28, 22.42], [-5.46, -5.46, 22.42], [-5.46, -5.47, 25.02], [-7.27, -7.27, 25.21], [-3.66, 3.65, 27.71], [-5.41, -5.57, 27.86], [-10.91, -3.64, 6.88], [-9.1, -1.82, 6.99], [-9.09, -1.82, 9.47], [-3.64, -10.91, 9.37], [0.0, 0.0, 12.13], [-9.09, -1.82, 12.13], [-9.09, -1.82, 14.7], [-3.64, -10.91, 14.7], [-3.64, -10.91, 17.28], [-9.09, -1.82, 17.28], [-9.09, -1.82, 19.85], [0.0, 0.0, 19.85], [-3.64, -10.91, 22.42], [-9.09, -1.82, 22.42], [-9.1, -1.83, 25.02], [-10.9, -3.63, 25.21], [-7.26, 7.24, 27.71], [-9.19, -1.79, 27.86], [-8.23, -4.62, 43.52], [-5.99, 4.91, 43.12], [-2.08, -5.73, 42.7], [-6.56, 1.92, 42.27], [-6.57, -5.38, 42.59], [-6.96, 3.93, 41.35], [-8.58, -0.1, 40.43], [-4.93, 3.54, 40.4], [-8.19, -4.57, 40.18], [-8.0, 2.9, 39.65], [-2.24, -5.9, 38.98], [-6.17, -4.97, 38.22], [-5.96, 2.5, 37.76], [-5.59, 5.31, 37.55], [-8.0, 0.47, 37.52], [-7.23, -6.04, 36.54], [-7.68, 3.22, 35.55], [-7.67, -4.05, 35.52], [-2.44, -6.09, 35.31], [-4.61, 3.79, 34.78], [-6.18, 2.32, 34.07], [-7.71, 0.8, 33.43], [-8.69, -5.07, 32.94], [-5.87, -4.74, 32.82], [-7.12, 3.78, 32.57], [-3.82, -5.09, 31.69], [-4.5, 4.2, 30.75], [-1.9, -5.55, 30.32], [-5.43, 1.67, 29.68], [-7.52, -3.89, 30.45], [-5.81, -7.04, 43.52], [-3.57, 2.48, 43.12], [-6.93, -0.88, 42.7], [-4.13, -0.51, 42.27], [-4.15, -7.8, 42.59], [-4.54, 1.51, 41.35], [-6.15, -2.53, 40.43], [-2.5, 1.12, 40.4], [-5.76, -6.99, 40.18], [-5.57, 0.47, 39.65], [-7.09, -1.05, 38.98], [-3.74, -7.39, 38.22], [-3.54, 0.08, 37.76], [-3.16, 2.89, 37.55], [-5.57, -1.95, 37.52], [-4.81, -8.46, 36.54], [-5.26, 0.79, 35.55], [-5.24, -6.47, 35.52], [-7.29, -1.24, 35.31], [-2.24, 1.38, 34.87], [-3.72, -0.1, 34.1], [-5.25, -1.62, 33.46], [-6.18, -7.64, 32.69], [-3.41, -7.06, 32.62], [-4.7, 1.38, 32.65], [-8.72, -0.2, 31.68], [-1.91, 1.71, 30.09], [-6.74, -0.74, 30.88], [-3.95, -0.33, 30.6], [-5.13, -5.91, 29.98], [-3.38, -9.47, 43.52], [-1.14, 0.06, 43.12], [-4.5, -3.31, 42.7], [-1.71, -2.93, 42.27], [-9.0, -2.95, 42.59], [-2.11, -0.92, 41.35], [-3.73, -4.95, 40.43], [-7.35, 5.97, 40.4], [-3.34, -9.42, 40.18], [-3.15, -1.95, 39.65], [-4.67, -3.47, 38.98], [-8.59, -2.54, 38.22], [-1.11, -2.35, 37.76], [-0.74, 0.46, 37.55], [-3.14, -4.38, 37.52], [-9.66, -3.61, 36.54], [-2.83, -1.64, 35.55], [-10.09, -1.62, 35.52], [-4.86, -3.66, 35.31], [-7.11, 6.29, 34.78], [-1.3, -2.56, 34.07], [-2.82, -4.09, 33.43], [-3.99, -9.83, 32.7], [-8.37, -2.25, 32.82], [-2.24, -1.08, 32.65], [-6.32, -2.7, 31.86], [-6.71, 6.4, 30.76], [-4.36, -3.12, 30.89], [-1.97, -1.79, 29.68], [-9.54, -1.5, 29.98]], "relaxed_positions_A": [[-7.27, -3.64, 6.88], [-5.46, -1.82, 6.99], [-5.46, -1.82, 9.47], [-7.28, -3.64, 9.37], [-7.28, -3.64, 12.13], [-5.46, -1.82, 12.13], [-5.46, -1.82, 14.7], [-7.28, -3.64, 14.7], [-7.28, -3.64, 17.28], [-5.46, -1.82, 17.28], [-5.46, -1.82, 19.85], [-7.28, -3.64, 19.85], [-7.28, -3.64, 22.42], [-5.46, -1.82, 22.42], [-5.45, -1.82, 24.91], [-7.31, -3.67, 25.08], [-7.2, -3.56, 27.45], [-5.52, -1.88, 27.32], [-7.27, 0.0, 6.88], [-5.46, 1.81, 6.99], [-5.46, 1.82, 9.47], [-7.28, 0.0, 9.37], [-7.28, 0.0, 12.13], [-5.46, 1.82, 12.13], [-5.46, 1.82, 14.7], [-7.28, 0.0, 14.7], [-7.28, 0.0, 17.28], [-5.46, 1.82, 17.28], [-5.46, 1.82, 19.85], [-7.28, 0.0, 19.85], [-7.28, 0.0, 22.42], [-5.46, 1.82, 22.42], [-5.48, 1.83, 25.0], [-7.31, 0.02, 25.02], [-7.26, -0.04, 27.48], [-5.47, 1.81, 27.54], [-7.27, 3.64, 6.88], [-5.46, 5.45, 6.99], [-9.09, -5.46, 9.47], [-7.28, 3.64, 9.37], [-7.28, 3.64, 12.13], [-9.09, -5.46, 12.13], [-9.09, -5.46, 14.7], [-7.28, 3.64, 14.7], [-7.28, 3.64, 17.28], [-9.09, -5.46, 17.28], [-9.09, -5.46, 19.85], [-7.28, 3.64, 19.85], [-7.28, 3.64, 22.42], [-9.09, -5.46, 22.42], [-5.46, 5.46, 24.83], [-7.24, 3.67, 25.16], [-7.28, 3.63, 27.67], [-9.06, -5.45, 28.95], [-3.64, -7.27, 6.88], [-1.82, -5.46, 6.99], [-9.09, 1.82, 9.47], [-3.64, -7.27, 9.37], [-3.64, -7.28, 12.13], [-9.09, 1.82, 12.13], [-1.82, -5.46, 14.7], [-3.64, -7.28, 14.7], [-3.64, -7.28, 17.28], [-9.09, 1.82, 17.28], [-1.82, -5.46, 19.85], [-3.64, -7.28, 19.85], [-3.64, -7.28, 22.42], [-1.82, -5.46, 22.42], [-9.08, 1.83, 24.94], [-3.63, -7.26, 25.0], [-3.63, -7.27, 27.37], [-9.01, 1.9, 27.89], [-3.64, -3.64, 6.88], [-1.82, -1.82, 6.99], [-1.82, -1.82, 9.47], [-3.64, -3.64, 9.37], [-3.64, -3.64, 12.13], [-1.82, -1.82, 12.13], [-1.82, -1.82, 14.7], [-3.64, -3.64, 14.7], [-3.64, -3.64, 17.28], [-1.82, -1.82, 17.28], [-1.82, -1.82, 19.85], [-3.64, -3.64, 19.85], [-3.64, -3.64, 22.42], [-1.82, -1.82, 22.42], [-1.8, -1.84, 25.0], [-3.62, -3.67, 25.02], [-3.67, -3.62, 27.48], [-1.83, -1.84, 27.54], [-3.64, 0.0, 6.88], [-1.82, 1.81, 6.99], [-5.46, -9.09, 9.47], [-3.64, 0.0, 9.37], [-3.64, 0.0, 12.13], [-5.46, -9.09, 12.13], [-5.46, -9.09, 14.7], [-3.64, 0.0, 14.7], [-3.64, 0.0, 17.28], [-5.46, -9.09, 17.28], [-5.46, -9.09, 19.85], [-3.64, 0.0, 19.85], [-3.64, 0.0, 22.42], [-5.46, -9.09, 22.42], [-1.84, 1.79, 24.93], [-3.63, 0.01, 25.01], [-3.75, -0.12, 27.43], [-1.88, 1.76, 27.77], [-7.27, -7.27, 6.88], [-5.46, -5.46, 6.99], [-5.46, -5.46, 9.47], [-7.28, -7.27, 9.37], [-7.28, -7.28, 12.13], [-5.46, -5.46, 12.13], [-5.46, -5.46, 14.7], [-7.28, -7.28, 14.7], [-7.28, -7.28, 17.28], [-5.46, -5.46, 17.28], [-5.46, -5.46, 19.85], [-7.28, -7.28, 19.85], [-7.28, -7.28, 22.42], [-5.46, -5.46, 22.42], [-5.45, -5.47, 24.95], [-7.28, -7.26, 25.09], [-3.63, 3.58, 27.52], [-5.41, -5.55, 27.64], [-10.91, -3.64, 6.88], [-9.1, -1.82, 6.99], [-9.09, -1.82, 9.47], [-3.64, -10.91, 9.37], [0.0, 0.0, 12.13], [-9.09, -1.82, 12.13], [-9.09, -1.82, 14.7], [-3.64, -10.91, 14.7], [-3.64, -10.91, 17.28], [-9.09, -1.82, 17.28], [-9.09, -1.82, 19.85], [0.0, 0.0, 19.85], [-3.64, -10.91, 22.42], [-9.09, -1.82, 22.42], [-9.11, -1.81, 24.95], [-10.9, -3.64, 25.09], [-7.34, 7.28, 27.52], [-9.19, -1.77, 27.64], [-8.2, -4.57, 43.34], [-5.96, 4.95, 42.94], [-2.04, -5.69, 42.52], [-6.52, 1.96, 42.09], [-6.54, -5.34, 42.4], [-6.93, 3.98, 41.17], [-8.54, -0.06, 40.25], [-4.89, 3.59, 40.22], [-8.15, -4.52, 40.0], [-7.96, 2.94, 39.47], [-2.21, -5.85, 38.8], [-6.14, -4.92, 38.04], [-5.93, 2.54, 37.58], [-5.55, 5.36, 37.37], [-7.96, 0.52, 37.34], [-7.2, -5.99, 36.35], [-7.65, 3.26, 35.37], [-7.64, -4.0, 35.34], [-2.4, -6.05, 35.12], [-4.6, 3.83, 34.62], [-6.16, 2.35, 33.88], [-7.68, 0.84, 33.22], [-8.68, -5.05, 32.74], [-5.84, -4.71, 32.65], [-7.1, 3.81, 32.36], [-3.82, -5.07, 31.51], [-4.46, 4.25, 30.49], [-1.88, -5.53, 30.05], [-5.49, 1.69, 29.49], [-7.47, -3.85, 30.3], [-5.78, -7.0, 43.34], [-3.53, 2.52, 42.94], [-6.89, -0.84, 42.52], [-4.1, -0.46, 42.09], [-4.11, -7.76, 42.4], [-4.51, 1.55, 41.17], [-6.12, -2.49, 40.25], [-2.47, 1.16, 40.22], [-5.73, -6.95, 40.0], [-5.54, 0.52, 39.47], [-7.06, -1.0, 38.8], [-3.71, -7.35, 38.04], [-3.51, 0.12, 37.58], [-3.13, 2.93, 37.37], [-5.54, -1.91, 37.34], [-4.78, -8.42, 36.35], [-5.22, 0.83, 35.37], [-5.21, -6.43, 35.34], [-7.25, -1.2, 35.12], [-2.21, 1.42, 34.68], [-3.69, -0.06, 33.91], [-5.21, -1.58, 33.26], [-6.16, -7.58, 32.53], [-3.39, -7.03, 32.4], [-4.66, 1.43, 32.46], [-8.7, -0.19, 31.51], [-1.88, 1.76, 29.92], [-6.73, -0.68, 30.71], [-3.9, -0.27, 30.42], [-5.12, -5.87, 29.75], [-3.35, -9.42, 43.34], [-1.11, 0.1, 42.94], [-4.47, -3.27, 42.52], [-1.67, -2.89, 42.09], [-8.96, -2.91, 42.4], [-2.08, -0.87, 41.17], [-3.69, -4.91, 40.25], [-7.32, 6.01, 40.22], [-3.3, -9.37, 40.0], [-3.11, -1.91, 39.47], [-4.63, -3.43, 38.8], [-8.56, -2.5, 38.04], [-1.08, -2.31, 37.58], [-0.7, 0.51, 37.37], [-3.11, -4.34, 37.34], [-9.63, -3.57, 36.35], [-2.8, -1.59, 35.37], [-10.06, -1.58, 35.34], [-4.83, -3.62, 35.12], [-7.08, 6.31, 34.62], [-1.28, -2.54, 33.88], [-2.8, -4.05, 33.22], [-3.93, -9.81, 32.52], [-8.33, -2.21, 32.66], [-2.2, -1.03, 32.45], [-6.29, -2.65, 31.66], [-6.65, 6.43, 30.47], [-4.31, -3.1, 30.71], [-1.94, -1.87, 29.49], [-9.5, -1.49, 29.76]], "largest_force_eV_per_A": 0.051}, "notes_on_the_results": {"warnings": ["The Fermi level has reached r²SCAN's own conduction band, whose carriers hold it back, so the barriers are less sure. The edges are read just behind the relaxed atoms.", "A negative barrier's size isn't reliable, since the edges were corrected after the charge had settled, and the k-mesh misses the band's extremum. It means that there is little or no barrier, and that the other is about the gap.", "The joined cell has rearranged, moving an atom of N in NdN by 1.4 Å and an atom of Al in Zr₃AlN by 1.2 Å, and another search could end elsewhere."]}, "run_times": ["structure search with the learned potential PET-MAD and D3 (234 atoms): 618 s on 16 vCPUs (AMD EPYC).", "r²SCAN+rVV10 potentials and edges of a bulk crystal in our DFT code (2 atoms): 6 s on 16 vCPUs (Intel Xeon).", "HSE06 band edges of a bulk crystal in our DFT code (2 atoms): 11 s on 16 vCPUs (Intel Xeon).", "r²SCAN+rVV10 relaxation of a slab in our DFT code, 7 runs (90 to 234 atoms): 96 to 1,483 s each on 16 vCPUs (AMD EPYC).", "r²SCAN+rVV10 single point of a slab in our DFT code, 3 runs (234 atoms): 458 to 1,301 s each on 60 vCPUs (AMD EPYC, Intel Xeon).", "r²SCAN+rVV10 single point of a slab in our DFT code, 4 runs (90 to 144 atoms): 94 to 390 s each on 16 vCPUs (AMD EPYC, Intel Xeon)."]}